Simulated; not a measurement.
{"formula": "Ra2AcRuO6", "space_group": "R-3", "property": "magnetic ground state among collinear orders", "method": {"name": "r²SCAN", "program": "dft", "known_error": "On insulators without a U in our tests, it told rightly whether a magnet has a net moment or is an antiferromagnet in 124 of 135, missed measured ordered moments by 0.4 μB on average, and gave an order to 9 of 22 that really have none."}, "notes": ["The moments are spins alone, and a site's is that within a sphere whose radius is about 0.4 of its atom's shortest bond. That holds only a third to three quarters of a 4d or 5d ion's spin.", "The values with spin–orbit coupling rest on a further run, with no atom moved and the spins started along c. All the others leave it out.", "Nearly all the compounds of Ra from which the hull is built are copies of like elements' compounds, so a missing competing phase is likelier than usual.", "The magnetic orders were compared without spin–orbit coupling, which is strong on Ru, and can change which is lowest."], "caution": "Some of these results are doubtful; see the notes after them.", "structure": {"cell": {"a": 6.213, "c": 15.097}, "sites": [["Ra", "6c", 0, 0, 0.251], ["Ac", "3a", 0, 0, 0], ["Ru", "3b", 0, 0, 0.5], ["O", "18f", 0.0368, 0.4896, 0.2417]], "relaxed_in": "r²SCAN", "starting_structure": "a guess, made by putting other elements into another crystal's structure, with its cell estimated from like compounds, by learned potentials and a fit to DFT's volumes"}, "values": {"magnetic_order": "antiferromagnetic", "kind_of_order_is_decided_in_this_method": true, "net_moment_μB_per_formula_unit": 0.0, "site_moments_μB": {"Ru": [1.63, -1.63], "O": [0.1, -0.1]}, "with_spin_orbit": {"sizes_of_spin_moments_μB": {"Ru": 1.62}}, "without_it_on_the_same_k_points": {"sizes_of_spin_moments_μB": {"Ru": 1.63}}, "list_of_orders": [{"order": "the ground state's order (spins opposed in 2/3 of the Ru–Ru pairs at 6.18 Å)", "energy_meV_per_magnetic_atom": -30}, {"order": "spins opposed in all of the Ru–Ru pairs at 6.18 Å", "energy_meV_per_magnetic_atom": -25}, {"order": "spins opposed in 1/3 of the Ru–Ru pairs at 6.18 Å", "energy_meV_per_magnetic_atom": -23}, {"order": "parallel spins", "energy_meV_per_magnetic_atom": 0}]}, "ground_state": {"method": "r²SCAN", "program": "dft", "energy_above_hull_meV_per_atom": 0}, "notes_on_the_results": {"notes": ["By their coarse meshes of k-points, the list's energies can be several meV off.", "Spins are opposed in 2/3 of the Ru–Ru pairs at 6.18 Å and in 2/3 at 6.21 Å. The spins form alternating (012) layers, 4.4 Å apart. With its spins parallel, the net moment is 3.00 μB per formula unit, which counts the spin outside the spheres too.", "This is the lowest state found from five collinear starts. The list's distances and energies, per Ru, are from rougher runs with fewer k-points, on the structure relaxed from parallel spins. With the full k-points, and relaxed only where that promised a gain, this state lies 30 meV per Ru below parallel spins. Relaxing this order promised next to no gain, so its structure is the one to which the parallel start relaxed. The list leaves out the state without moments, which lies at +1086.", "Without a U, the gap in r²SCAN of a compound with moments on an open d shell can be several times too narrow."]}}